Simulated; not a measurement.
{"property": "energy of a planar fault in a random alloy", "host": "Cu", "host_structure": "fcc", "alloy": "Cu(1−x)Ag(x) at x = 0.083", "fault": "midpoint of the slip by 1/6[1 1 -2] on (1 1 1)", "series": ["The midpoint of the slip by 1/6[1 1 -2] on (1 1 1) in fcc Cu(1−x)Ag(x)", "The midpoint of the slip by 1/6[1 1 -2] on (1 1 1) in fcc Cu with a guest on a twelfth of the sites of Cu"], "definition": "The energy is the excess over the same cell before it slips, for each unit of area. The midpoint lies at or near the top of the slip's barrier. It's the mean over six planes, each slipped in turn, with no atoms changing places, and so with no segregation. The alloy is taken as random, in the host's structure, and needn't be stable so.", "method": "r²SCAN, with plane waves and PAW, in a leaning periodic cell of 72 atoms with no vacuum, and one fault in its 13 Å. The cell is a special quasirandom one of our own making, with as many guests in each plane, annealed so that their pairs, and the changes in those on slipping, are near a random alloy's. Its volume and atoms were relaxed. After each slip the atoms and the cell's height relaxed again, with each atomic plane's centre held sideways. The plane waves faded out smoothly about a cutoff of 450 eV, with Gaussian smearing of 0.2 eV, and energies are taken to zero width. It was relaxed on 3×3×2 k-points, and its energy is on 6×6×4. The DFT code's search for lower electronic states ran on each final structure, on the coarser mesh, and included magnetic ones. PBEsol and RPBE repeated every slip as single points on r²SCAN's structures, at 360 and 360 eV. The structures were scaled by 0.997 for PBEsol and 1.027 for RPBE, which brings the pure host to that functional's own volume. There is no spin–orbit coupling, and no vibration or temperature. r²SCAN took 3 such cells, from different seeds, and the energy is their mean. The other methods took the first alone, and add r²SCAN's change from that to the mean. The details below are the first's.", "known_errors": "The energy of slip hasn't been checked against measurements. Denser k-meshes moved three metallic alloys' energies by about 2 mJ/m² or less, which is up to a third of a small one. Six pure metals in this short cell were within 3 mJ/m² of their own records, which is 16% for Ag. Dilute cells from different seeds can be alike, and then understate the error. ", "fault_energy_mJ_per_m2": {"r2SCAN": 160, "PBEsol": 167, "RPBE": 131}, "agreement": "The methods agree on the sign. They span 36, or 24% of their mean size.", "by_cell_r2SCAN_mJ_per_m2": [161, 159, 159], "by_slip_mJ_per_m2": {"r2SCAN": [158, 156, 159, 150, 177, 167], "PBEsol": [166, 163, 165, 158, 185, 174], "RPBE": [130, 128, 131, 123, 145, 137]}, "standard_deviation_of_single_slips_r2SCAN_mJ_per_m2": 9.4, "at_the_fault_r2SCAN": {"on_the_coarser_mesh_mJ_per_m2": 174, "expansion_along_the_normal_ang": 0.06, "bonds_across_a_plane": {"Ag–Ag": {"count": 0.3, "mean_ang": 2.8}, "Ag–Cu": {"count": 5.3, "mean_ang": 2.7}, "Cu–Cu": {"count": 23.8, "mean_ang": 2.567}}}, "before_the_slip_r2SCAN": {"a_ang": 3.629, "a_over_the_host's": 1.015, "bonds_in_the_cell": {"Ag–Ag": {"count": 2.0, "mean_ang": 2.698}, "Ag–Cu": {"count": 68.0, "mean_ang": 2.623}, "Cu–Cu": {"count": 362.0, "mean_ang": 2.556}}, "mean_bader_charges_e": {"Cu": 0.01, "Ag": -0.16}, "cell_ang": [[7.699, -4.445, 0.0], [0.0, 8.89, 0.0], [0.0, 0.0, 12.572]], "atoms_ang": ["Cu 1.270 0.751 1.089", "Cu 2.564 2.961 1.057", "Cu 3.814 0.778 1.088", "Cu 5.110 3.030 1.053", "Ag 6.419 0.763 1.039", "Cu 0.049 7.445 1.054", "Cu 1.328 5.163 1.044", "Cu 2.567 -1.522 1.091", "Cu 3.815 5.162 0.988", "Cu 5.075 -1.478 0.996", "Cu 6.437 -3.719 1.009", "Cu 0.005 2.922 1.071", "Cu 2.566 1.483 3.138", "Cu 3.796 3.649 3.149", "Cu 5.104 1.505 3.195", "Cu 6.435 3.642 3.123", "Cu 0.029 5.954 3.191", "Cu 1.302 -0.748 3.136", "Cu 2.509 5.922 3.153", "Cu 3.846 -0.697 3.133", "Ag 5.108 -2.992 3.112", "Cu 6.444 -0.695 3.173", "Cu 0.068 1.457 3.120", "Cu 1.269 3.717 3.130", "Cu -0.014 -0.094 5.164", "Cu 1.367 2.288 5.173", "Cu 2.600 -0.014 5.171", "Cu 3.841 2.205 5.256", "Cu 5.119 0.025 5.243", "Cu 6.403 2.200 5.246", "Cu 0.049 4.515 5.250", "Cu 1.294 6.686 5.255", "Cu 2.579 4.473 5.232", "Cu 3.799 -2.207 5.277", "Cu 5.098 4.350 5.272", "Ag 6.472 -2.231 5.316", "Ag 1.286 0.741 7.261", "Cu 2.604 3.031 7.324", "Cu 3.901 0.732 7.321", "Cu 5.114 2.926 7.343", "Cu 6.411 0.737 7.324", "Cu -0.043 7.349 7.323", "Cu 1.306 5.222 7.336", "Cu 2.590 -1.520 7.333", "Cu 3.848 5.193 7.335", "Cu 5.122 -1.476 7.390", "Cu 6.326 -3.793 7.374", "Cu 0.044 3.093 7.377", "Cu 2.653 1.557 9.408", "Cu 3.874 3.729 9.426", "Cu 5.131 1.479 9.421", "Cu 6.387 3.646 9.424", "Cu -0.011 5.896 9.413", "Cu 1.252 -0.854 9.406", "Cu 2.569 5.928 9.435", "Cu 3.845 -0.745 9.379", "Cu 5.075 -2.954 9.443", "Cu 6.383 -0.693 9.427", "Ag -0.009 1.496 9.497", "Cu 1.340 3.760 9.429", "Cu -0.060 -0.049 11.572", "Cu 1.297 2.296 11.595", "Ag 2.541 0.001 11.512", "Cu 3.893 2.279 11.536", "Cu 5.143 0.000 11.464", "Cu 6.413 2.241 11.473", "Cu 0.018 4.414 11.473", "Cu 1.247 6.592 11.534", "Cu 2.580 4.441 11.511", "Cu 3.848 -2.265 11.511", "Cu 5.139 4.460 11.507", "Cu 6.376 -2.191 11.587"]}, "run_times": ["r²SCAN relaxation of the perfect crystal, in the DFT code (1 atoms): 12 s on 8 vCPUs (AMD EPYC).", "r²SCAN relaxation and single point of the perfect alloy, in the DFT code, 3 runs (72 atoms): 411 to 566 s each on 16 vCPUs (AMD EPYC).", "r²SCAN relaxation and single point of the alloy, slipped on one plane, in the DFT code, 18 runs (72 atoms): 431 to 675 s each on 16 vCPUs (AMD EPYC).", "PBEsol search for the perfect crystal's volume, in the DFT code (1 atoms): 4 s on 8 vCPUs (AMD EPYC).", "PBEsol single points on r²SCAN's structures, in the DFT code, 7 runs (72 atoms): 152 to 190 s each on 16 vCPUs (AMD EPYC).", "RPBE search for the perfect crystal's volume, in the DFT code (1 atoms): 6 s on 8 vCPUs (AMD EPYC).", "RPBE single points on r²SCAN's structures, in the DFT code, 7 runs (72 atoms): 161 to 233 s each on 16 vCPUs (AMD EPYC)."]}